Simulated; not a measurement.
{"formula": "Tl2VTe3O12", "space_group": "R-3m", "property": "effective masses", "method": {"name": "r²SCAN without spin–orbit coupling or phonons, as the bare bands' conductivity masses, averaged over each edge's carriers at 300 K", "program": "The DFT code and BoltzTraP2 26.3.1", "known_error": "We have no test on magnets or on bands as narrow as its holes', whose masses depend strongly on the functional, and whose real carriers often hop as small polarons."}, "notes": ["A carrier's mass is the harmonic mean over directions.", "The distance to the next band is the least at one k-point, among the states within 0.1 eV of the edge.", "The moments are held in their order, which a real crystal may have lost at 300 K. Another order, even of nearly the same energy, can halve or double a heavy mass.", "The remaining notes are on the crystal's structure and ground state.", "r²SCAN can choose the wrong magnetic order, or give one to a crystal that really has none."], "caution": "Some of these results are doubtful; see the notes after them.", "values": {"electron_mass_mₑ": 1.5, "electron_masses_by_direction_mₑ": {"in the ab plane": 1.7, "along c": 1.2}, "electron_density_of_states_mass_mₑ": 2.7, "effective_density_of_conduction_states_at_300_K_per_cm3": 1.1e+20, "distance_to_the_next_conduction_band_of_its_spin_eV": 0.15, "hole_mass_mₑ": 24, "hole_masses_by_direction_mₑ": {"in the ab plane": 23, "along c": 24}, "hole_density_of_states_mass_mₑ": 17, "effective_density_of_valence_states_at_300_K_per_cm3": 1.8e+21, "distance_to_the_next_valence_band_of_its_spin_eV": 1.66}, "structure": {"cell": {"a": 7.181, "c": 17.149}, "sites": [["Tl", "6c", 0, 0, 0.3648], ["V", "3a", 0, 0, 0], ["Te", "9d", 0.5, 0, 0.5], ["O", "18h", 0.1288, 0.8712, 0.9396], ["O", "18h", 0.131, 0.869, 0.1933]], "relaxed_in": "r²SCAN", "starting_structure": "a guess, made by putting other elements into another crystal's structure, and relaxing or resizing it with learned potentials"}, "ground_state": {"method": "r²SCAN", "program": "dft", "energy_above_hull_meV_per_atom": 2, "magnetic_order": "antiferromagnetic"}, "notes_on_the_results": {"notes": ["The gap of these bands, 0.69 eV, is well under HSE06's, 2.51, but HSE06 can overstate the gaps of such compounds, so either may be the nearer.", "The magnetic cell is twice as large as the crystal's primitive cell. That folds the bands, so the next band can be the same one, brought from another wavevector.", "The remaining notes are on the crystal's structure and ground state.", "The ground state's band edges weren't searched for again with spin–orbit coupling, so its gap with that may be too wide.", "Without a U, the gap in r²SCAN of a compound with moments on an open d shell can be several times too narrow."]}, "run_times": {"this_property": ["r²SCAN single point with band energies, 6 runs (36 atoms, 98 k-points, spin-polarised): from 15 s (bands at 1 k-point) to 5.4 min (bands at 320 k-points) on 16 vCPUs, summing to 12 min.", "BoltzTraP2, band interpolation and Boltzmann transport (36 atoms, 8 bands, 262 irreducible k-points): 3 s on 4 vCPUs (AMD EPYC).", "Together these used 3.2 vCPU-hours."]}}